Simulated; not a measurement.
{"series": "The ideal strength of zinc-blende AlAs in tension along [1 1 1], by pressure", "what_changes": "the hydrostatic pressure", "about": "These values are gathered from the members' own records, and the series may have further members that aren't given here. A pair of members is compared in the methods that have both. The methods disagree on it if two put it in opposite orders, each by more than any stated margin, and it's otherwise too close to tell if one is within that margin. Signs are counted likewise. A percentage is null where the mean size is within the margin. Agreement between methods doesn't show that they're right.", "quantities": [{"quantity": "the peak stress, in GPa", "methods_and_checks": [{"for": ["-2 GPa", "4 GPa", "8 GPa"], "about": "The ideal strength is the first peak of the true stress against the engineering strain, along a path that keeps the cell's periodicity and the symmetry that the load leaves. It is an upper bound for a crystal with no defects, and real ones usually fail far below it. Each functional followed its own path in VASP 6.6.1 (a patched build), but any value of HSE06's is an estimate from a single point. Values of this sort haven't been checked against measurements."}, {"for": ["0 GPa"], "about": "The ideal strength is the first peak of the true stress against the engineering strain, along a path that keeps the cell's periodicity and the symmetry that the load leaves. It is an upper bound for a crystal with no defects, and real ones usually fail far below it. Each functional followed its own path in VASP 6.6.1 (a patched build), but any value of HSE06's is an estimate from a single point. On the cases calculated so far, the main method missed its check against published measurements, most of them taken from abstracts or at second hand: the limit in tension should be at least the strength of the best whiskers, nanowires and sheets, and was 2.4 times that at the median of 31 axes. But it was over 10% below in 5, mostly fcc metals along [1 1 0], whose measurements are themselves doubtful. Over all, the order was right in 84% of the pairs whose measurements differ by over 30%."}], "members": [{"member": "-2 GPa", "r2SCAN": 12.8, "PBEsol": 12.2, "RPBE": 9.8, "HSE06": 12.7}, {"member": "0 GPa", "r2SCAN": 15.1, "PBEsol": 14.5, "RPBE": 12.1, "HSE06": 15.1}, {"member": "4 GPa", "r2SCAN": 19.9, "PBEsol": 19.3, "RPBE": 16.8, "HSE06": 19.9}, {"member": "8 GPa", "r2SCAN": 24.7, "PBEsol": 23.8, "RPBE": 21.5, "HSE06": 24.8}], "agreement": {"margin": 0.2, "all methods": {"on_each_member's_sign": {"agree": 4, "disagree": 0}, "on_each_pair's_order": {"agree": 6, "disagree": 0}}, "PBEsol against r2SCAN": {"on_each_member's_sign": {"agree": 4, "disagree": 0}, "on_each_pair's_order": {"agree": 6, "disagree": 0}, "mean_difference": -0.675, "mean_absolute_difference_as_percent_of_the_mean_size": 3.7, "mean_absolute_difference_in_changes_between_members_as_percent_of_their_mean_size": 2.2}, "RPBE against r2SCAN": {"on_each_member's_sign": {"agree": 4, "disagree": 0}, "on_each_pair's_order": {"agree": 6, "disagree": 0}, "mean_difference": -3.07, "mean_absolute_difference_as_percent_of_the_mean_size": 17.0, "mean_absolute_difference_in_changes_between_members_as_percent_of_their_mean_size": 1.7}, "HSE06 against r2SCAN": {"on_each_member's_sign": {"agree": 4, "disagree": 0}, "on_each_pair's_order": {"agree": 6, "disagree": 0}, "mean_difference": 0.0, "mean_absolute_difference_as_percent_of_the_mean_size": 0.3, "mean_absolute_difference_in_changes_between_members_as_percent_of_their_mean_size": 1.5}}}, {"quantity": "the strain at the peak, in per cent", "methods_and_checks": [{"for": ["-2 GPa", "4 GPa", "8 GPa"], "about": "The ideal strength is the first peak of the true stress against the engineering strain, along a path that keeps the cell's periodicity and the symmetry that the load leaves. It is an upper bound for a crystal with no defects, and real ones usually fail far below it. Each functional followed its own path in VASP 6.6.1 (a patched build), but any value of HSE06's is an estimate from a single point. Values of this sort haven't been checked against measurements."}, {"for": ["0 GPa"], "about": "The ideal strength is the first peak of the true stress against the engineering strain, along a path that keeps the cell's periodicity and the symmetry that the load leaves. It is an upper bound for a crystal with no defects, and real ones usually fail far below it. Each functional followed its own path in VASP 6.6.1 (a patched build), but any value of HSE06's is an estimate from a single point. On the cases calculated so far, the main method missed its check against published measurements, most of them taken from abstracts or at second hand: the limit in tension should be at least the strength of the best whiskers, nanowires and sheets, and was 2.4 times that at the median of 31 axes. But it was over 10% below in 5, mostly fcc metals along [1 1 0], whose measurements are themselves doubtful. Over all, the order was right in 84% of the pairs whose measurements differ by over 30%."}], "members": [{"member": "-2 GPa", "r2SCAN": 15.0, "PBEsol": 16.2, "RPBE": 15.0}, {"member": "0 GPa", "r2SCAN": 17.5, "PBEsol": 17.5, "RPBE": 16.2}, {"member": "4 GPa", "r2SCAN": 20.0, "PBEsol": 20.0, "RPBE": 20.0}, {"member": "8 GPa", "r2SCAN": 22.5, "PBEsol": 25.0, "RPBE": 22.5}], "agreement": {"margin": 2.0, "all methods": {"on_each_member's_sign": {"agree": 4, "disagree": 0}, "on_each_pair's_order": {"agree": 5, "disagree": 0, "too_close_to_tell": 1}}, "PBEsol against r2SCAN": {"on_each_member's_sign": {"agree": 4, "disagree": 0}, "on_each_pair's_order": {"agree": 5, "disagree": 0, "too_close_to_tell": 1}, "mean_difference": 0.925, "mean_absolute_difference_as_percent_of_the_mean_size": 4.9, "mean_absolute_difference_in_changes_between_members_as_percent_of_their_mean_size": 34.8}, "RPBE against r2SCAN": {"on_each_member's_sign": {"agree": 4, "disagree": 0}, "on_each_pair's_order": {"agree": 5, "disagree": 0, "too_close_to_tell": 1}, "mean_difference": -0.325, "mean_absolute_difference_as_percent_of_the_mean_size": 1.7, "mean_absolute_difference_in_changes_between_members_as_percent_of_their_mean_size": 15.6}}}]}